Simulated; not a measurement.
{"series": "Ordered monolayers: R = 1H,1H,2H,2H-perfluorodecyl; bare Cu(100); 2.63 molecules per nm²", "what_changes": "the head", "about": "These values are gathered from the members' own records, and the series may have further members that aren't given here. A pair of members is compared in the methods that have both. The methods disagree on it if two put it in opposite orders, each by more than any stated margin, and it's otherwise too close to tell if one is within that margin. Signs are counted likewise. A percentage is null where the mean size is within the margin. Agreement between methods doesn't show that they're right.", "quantities": [{"quantity": "the energy of the equation, per molecule, in eV", "methods_and_checks": ["Plane-wave PAW DFT in VASP 6.6.1, at 0 K with no vibrations. rev-vdW-DF2 relaxed the structures, and r²SCAN+rVV10, optB88-vdW and BEEF-vdW are single points on those. These calculations missed our marks against measured monolayers, as their changes of work function are off by 69 to 87%, mostly too negative, and their energies are unchecked. A second, harder search of 55 random layers found a packing over 0.1 eV lower for 3 of them, by up to 0.3 eV (16%). It moved their changes of work function, which depend strongly on the packing, by about 0.14 eV (12%) on average, and by up to 1.6 eV."], "members": [{"member": "R–COOH → RCOO* + ½ H₂", "rev-vdW-DF2": -1.54, "r²SCAN+rVV10": -2.01, "optB88-vdW": -2.11, "BEEF-vdW": -1.44}, {"member": "R–C≡CH → RCC* + ½ H₂", "rev-vdW-DF2": -1.77, "r²SCAN+rVV10": -2.3, "optB88-vdW": -2.15, "BEEF-vdW": -1.44}, {"member": "R–NH₂ → RNH₂*", "rev-vdW-DF2": -1.48, "r²SCAN+rVV10": -1.82, "optB88-vdW": -1.96, "BEEF-vdW": -1.34}, {"member": "R–OH → RO* + ½ H₂", "rev-vdW-DF2": -1.05, "r²SCAN+rVV10": -1.47, "optB88-vdW": -1.58, "BEEF-vdW": -0.91}, {"member": "R–PO(OH)₂ → RPO₃* + H₂", "rev-vdW-DF2": -1.91, "r²SCAN+rVV10": -2.5, "optB88-vdW": -2.5, "BEEF-vdW": -1.7}, {"member": "R–PO(OH)₂ → RPO₃H* + ½ H₂", "rev-vdW-DF2": -2.22, "r²SCAN+rVV10": -2.69, "optB88-vdW": -2.81, "BEEF-vdW": -2.05}, {"member": "R–SH → RS* + ½ H₂", "rev-vdW-DF2": -2.15, "r²SCAN+rVV10": -2.66, "optB88-vdW": -2.55, "BEEF-vdW": -1.86}, {"member": "R–SO₃H → RSO₃* + ½ H₂", "rev-vdW-DF2": -2.02, "r²SCAN+rVV10": -2.56, "optB88-vdW": -2.62, "BEEF-vdW": -1.94}], "agreement": {"margin": 0.1, "all methods": {"on_each_member's_sign": {"agree": 8, "disagree": 0}, "on_each_pair's_order": {"agree": 21, "disagree": 0, "too_close_to_tell": 7}}, "r²SCAN+rVV10 against rev-vdW-DF2": {"on_each_member's_sign": {"agree": 8, "disagree": 0}, "on_each_pair's_order": {"agree": 24, "disagree": 0, "too_close_to_tell": 4}, "mean_difference": -0.484, "mean_absolute_difference_as_percent_of_the_mean_size": 27.4, "mean_absolute_difference_in_changes_between_members_as_percent_of_their_mean_size": 19.6}, "optB88-vdW against rev-vdW-DF2": {"on_each_member's_sign": {"agree": 8, "disagree": 0}, "on_each_pair's_order": {"agree": 23, "disagree": 0, "too_close_to_tell": 5}, "mean_difference": -0.517, "mean_absolute_difference_as_percent_of_the_mean_size": 29.3, "mean_absolute_difference_in_changes_between_members_as_percent_of_their_mean_size": 21.8}, "BEEF-vdW against rev-vdW-DF2": {"on_each_member's_sign": {"agree": 8, "disagree": 0}, "on_each_pair's_order": {"agree": 23, "disagree": 0, "too_close_to_tell": 5}, "mean_difference": 0.183, "mean_absolute_difference_as_percent_of_the_mean_size": 10.3, "mean_absolute_difference_in_changes_between_members_as_percent_of_their_mean_size": 22.4}}}, {"quantity": "the change of work function, in eV", "methods_and_checks": ["Plane-wave PAW DFT in VASP 6.6.1, at 0 K with no vibrations. rev-vdW-DF2 relaxed the structures, and r²SCAN+rVV10, optB88-vdW and BEEF-vdW are single points on those. These calculations missed our marks against measured monolayers, as their changes of work function are off by 69 to 87%, mostly too negative, and their energies are unchecked. A second, harder search of 55 random layers found a packing over 0.1 eV lower for 3 of them, by up to 0.3 eV (16%). It moved their changes of work function, which depend strongly on the packing, by about 0.14 eV (12%) on average, and by up to 1.6 eV."], "members": [{"member": "R–COOH → RCOO* + ½ H₂", "rev-vdW-DF2": 0.48, "r²SCAN+rVV10": 0.46, "optB88-vdW": 0.5, "BEEF-vdW": 0.62}, {"member": "R–C≡CH → RCC* + ½ H₂", "rev-vdW-DF2": 0.16, "r²SCAN+rVV10": 0.14, "optB88-vdW": 0.2, "BEEF-vdW": 0.26}, {"member": "R–NH₂ → RNH₂*", "rev-vdW-DF2": -0.98, "r²SCAN+rVV10": -1.01, "optB88-vdW": -0.99, "BEEF-vdW": -0.89}, {"member": "R–OH → RO* + ½ H₂", "rev-vdW-DF2": -0.26, "r²SCAN+rVV10": -0.26, "optB88-vdW": -0.24, "BEEF-vdW": -0.13}, {"member": "R–PO(OH)₂ → RPO₃* + H₂", "rev-vdW-DF2": 1.57, "r²SCAN+rVV10": 1.62, "optB88-vdW": 1.63, "BEEF-vdW": 1.77}, {"member": "R–PO(OH)₂ → RPO₃H* + ½ H₂", "rev-vdW-DF2": 0.27, "r²SCAN+rVV10": 0.26, "optB88-vdW": 0.31, "BEEF-vdW": 0.42}, {"member": "R–SH → RS* + ½ H₂", "rev-vdW-DF2": -0.94, "r²SCAN+rVV10": -0.98, "optB88-vdW": -0.9, "BEEF-vdW": -0.81}, {"member": "R–SO₃H → RSO₃* + ½ H₂", "rev-vdW-DF2": 0.09, "r²SCAN+rVV10": 0.05, "optB88-vdW": 0.11, "BEEF-vdW": 0.25}], "agreement": {"margin": 0.3, "all methods": {"on_each_member's_sign": {"agree": 4, "disagree": 0, "too_close_to_tell": 4}, "on_each_pair's_order": {"agree": 22, "disagree": 0, "too_close_to_tell": 6}}, "r²SCAN+rVV10 against rev-vdW-DF2": {"on_each_member's_sign": {"agree": 4, "disagree": 0, "too_close_to_tell": 4}, "on_each_pair's_order": {"agree": 23, "disagree": 0, "too_close_to_tell": 5}, "mean_difference": -0.0137, "mean_absolute_difference_as_percent_of_the_mean_size": 4.4, "mean_absolute_difference_in_changes_between_members_as_percent_of_their_mean_size": 3.3}, "optB88-vdW against rev-vdW-DF2": {"on_each_member's_sign": {"agree": 4, "disagree": 0, "too_close_to_tell": 4}, "on_each_pair's_order": {"agree": 22, "disagree": 0, "too_close_to_tell": 6}, "mean_difference": 0.0287, "mean_absolute_difference_as_percent_of_the_mean_size": 5.3, "mean_absolute_difference_in_changes_between_members_as_percent_of_their_mean_size": 2.5}, "BEEF-vdW against rev-vdW-DF2": {"on_each_member's_sign": {"agree": 4, "disagree": 0, "too_close_to_tell": 4}, "on_each_pair's_order": {"agree": 23, "disagree": 0, "too_close_to_tell": 5}, "mean_difference": 0.137, "mean_absolute_difference_as_percent_of_the_mean_size": 23.2, "mean_absolute_difference_in_changes_between_members_as_percent_of_their_mean_size": 4.3}}}]}